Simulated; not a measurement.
{"material": "amorphous Al₄₉Si₃₉La₁₂ oxide", "family": "silicate, aluminate and oxynitride glasses", "design": {"Al": 49, "Mg": 0, "Sr": 0, "La": 12, "Y": 0, "Sc": 0, "Ta": 0, "Ti": 0, "nitrogen": 0}, "nominal_atomic_percent": {"Al": 18.18, "Si": 14.47, "La": 4.45, "O": 62.89}, "method": "One small cell of this glass, which a learned potential quenched from the melt. r²SCAN in the DFT code relaxed the atoms without spin, in a cell whose volume the potential had set, and HSE06 was run on the result. A gap lies between a cell's highest filled and lowest empty levels at Γ, so tail and defect states count. The formation energy is from the elements' crystals and O₂ and N₂ molecules, with no correction. The quench is many orders of magnitude faster than any real melt's, and the glass has no hydrogen or pores, so a deposited film may be denser or lighter. This composition may crystallise or unmix when it is really melted.", "check_against_measurements": "None of these values has been checked against measurements.", "atoms_in_the_cell": {"Al": 14, "La": 4, "O": 49, "Si": 11}, "shows_crystalline_order": false, "formation_energy_ev_per_atom": -3.122, "r2scan_gap_ev": 4.448, "hse06_gap_ev": 5.558, "relaxation": {"converged": true, "steps": 5, "energy_change_ev": -0.075, "largest_force_left_ev_per_angstrom": 0.057}, "structure_from_the_learned_potential": {"cubic_cell_side_angstrom": 10.223, "positions_angstrom": {"Al": [[5.046, 2.806, 2.996], [8.027, 3.473, 5.073], [0.187, 4.903, 8.815], [4.303, 7.321, 6.413], [7.13, 8.384, 1.094], [7.812, 6.18, 9.477], [2.175, 3.629, 0.118], [6.996, 8.408, 7.894], [7.624, 1.213, 1.978], [4.987, 2.514, 5.972], [7.127, 3.832, 7.807], [8.478, 8.943, 5.333], [7.318, 4.166, 1.897], [3.431, 4.872, 4.638]], "La": [[5.17, 9.68, 3.379], [6.678, 6.556, 4.235], [5.011, 5.84, 0.294], [10.004, 0.782, 7.242]], "O": [[9.364, 2.309, 5.054], [3.997, 3.553, 9.963], [9.793, 10.018, 4.89], [8.783, 3.753, 8.637], [7.494, 5.519, 0.877], [4.511, 6.182, 5.011], [9.533, 1.339, 9.414], [3.601, 8.685, 5.267], [3.653, 6.098, 7.659], [5.531, 4.142, 1.997], [6.483, 5.194, 8.706], [9.176, 1.01, 2.64], [7.784, 4.364, 3.587], [4.45, 0.861, 5.827], [6.007, 9.713, 8.598], [6.739, 10.061, 1.414], [1.314, 1.457, 3.613], [2.482, 5.146, 3.271], [6.699, 2.924, 6.177], [8.26, 9.438, 7.015], [0.162, 5.699, 7.251], [8.933, 7.202, 5.356], [8.053, 2.75, 0.976], [8.862, 8.18, 1.212], [7.081, 8.939, 4.308], [0.542, 6.538, 2.052], [6.251, 2.553, 8.722], [1.883, 4.196, 8.554], [1.868, 0.361, 6.518], [6.814, 7.662, 9.719], [2.402, 4.467, 5.951], [1.178, 8.265, 0.204], [6.476, 1.819, 3.182], [5.995, 7.652, 6.63], [3.041, 7.413, 1.888], [2.017, 2.205, 1.086], [3.867, 1.534, 2.775], [3.851, 8.937, 10.207], [3.98, 1.108, 9.026], [9.717, 6.259, 9.825], [8.111, 4.861, 6.263], [3.677, 9.087, 7.648], [8.233, 6.965, 7.872], [0.277, 3.739, 0.072], [4.525, 3.458, 4.554], [4.127, 3.298, 7.421], [5.976, 7.553, 2.19], [2.461, 5.282, 0.693], [2.366, 9.905, 1.976]], "Si": [[10.135, 7.343, 0.776], [2.561, 8.682, 0.957], [4.678, 2.574, 8.906], [4.47, 9.777, 8.918], [3.312, 9.965, 6.261], [9.974, 1.156, 4.0], [9.207, 2.786, 9.977], [9.004, 6.218, 6.656], [2.314, 1.29, 2.335], [2.09, 6.054, 2.05], [2.98, 4.638, 7.412]]}}, "structure_relaxed_by_dft": {"cubic_cell_side_angstrom": 10.223, "positions_angstrom": {"Al": [[5.052, 2.807, 2.982], [8.036, 3.482, 5.072], [0.185, 4.899, 8.806], [4.292, 7.341, 6.421], [7.133, 8.38, 1.098], [7.818, 6.182, 9.463], [2.172, 3.627, 0.113], [6.988, 8.414, 7.897], [7.628, 1.206, 1.968], [4.988, 2.511, 5.966], [7.111, 3.815, 7.813], [8.512, 8.95, 5.343], [7.341, 4.175, 1.893], [3.438, 4.881, 4.635]], "La": [[5.202, 9.689, 3.373], [6.69, 6.568, 4.281], [5.023, 5.837, 0.289], [9.987, 0.791, 7.261]], "O": [[9.363, 2.302, 5.067], [3.99, 3.53, 9.967], [9.826, 10.027, 4.907], [8.783, 3.735, 8.637], [7.51, 5.524, 0.87], [4.498, 6.203, 5.018], [9.559, 1.338, 9.456], [3.589, 8.703, 5.262], [3.648, 6.084, 7.659], [5.555, 4.135, 1.977], [6.484, 5.181, 8.714], [9.172, 1.015, 2.654], [7.774, 4.358, 3.586], [4.443, 0.864, 5.837], [5.993, 9.717, 8.61], [6.745, 10.056, 1.408], [1.311, 1.469, 3.611], [2.511, 5.131, 3.239], [6.711, 2.906, 6.189], [8.273, 9.439, 7.028], [0.161, 5.676, 7.236], [8.932, 7.203, 5.366], [8.058, 2.75, 0.978], [8.863, 8.162, 1.24], [7.116, 8.938, 4.314], [0.54, 6.504, 2.039], [6.245, 2.529, 8.735], [1.875, 4.171, 8.539], [1.876, 0.391, 6.562], [6.811, 7.656, 9.723], [2.401, 4.461, 5.937], [1.155, 8.276, 0.219], [6.462, 1.789, 3.168], [5.985, 7.661, 6.639], [3.021, 7.419, 1.883], [1.987, 2.205, 1.082], [3.852, 1.556, 2.769], [3.824, 8.953, 10.198], [3.962, 1.104, 9.009], [9.719, 6.272, 9.805], [8.096, 4.873, 6.256], [3.679, 9.071, 7.635], [8.234, 6.962, 7.863], [0.264, 3.771, 0.083], [4.556, 3.473, 4.547], [4.144, 3.305, 7.421], [5.967, 7.564, 2.197], [2.472, 5.286, 0.667], [2.357, 9.921, 1.965]], "Si": [[10.126, 7.331, 0.781], [2.543, 8.688, 0.955], [4.674, 2.559, 8.9], [4.455, 9.774, 8.904], [3.298, 9.967, 6.261], [9.977, 1.157, 4.008], [9.215, 2.784, 9.984], [9.006, 6.214, 6.651], [2.304, 1.3, 2.33], [2.091, 6.048, 2.035], [2.972, 4.635, 7.397]]}}, "run_times": ["a learned potential's quench at 7 K/ps in LAMMPS, 4 melts to a run, 4 runs (399 to 404 atoms): 5,442 to 5,492 s each on 4 vCPUs (AMD EPYC).", "a learned potential's quench of 6 small cells in LAMMPS (81 atoms): 210 s on 4 vCPUs (AMD EPYC).", "r²SCAN relaxation, 6 runs (78 to 81 atoms): 26 to 59 s each on 16 vCPUs (AMD EPYC, Intel Xeon).", "r²SCAN single point, 6 runs (78 to 81 atoms): 5 to 16 s each on 16 vCPUs (AMD EPYC, Intel Xeon).", "HSE06 single point, 6 runs (78 to 81 atoms): 12 to 23 s each on 16 vCPUs (AMD EPYC)."]}